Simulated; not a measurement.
{"material": "P2₁/c ZnAs₂(100) on R-3 BiI₃(01-12)", "family": "junctions of semiconductors and insulators", "design": {"substrate": "BiI3", "film": "ZnAs2", "fit": 1}, "method": "One abrupt interface between two stoichiometric slabs in vacuum, at 0 K, with the film strained to the substrate. Indices are on the axes of each space group's standard setting. Each crystal was relaxed beforehand in r²SCAN+rVV10 in VASP. The learned potential PET-MAD ranked its faces and endings, and with D3 chose the arrangement, and but for magnetic metals and some other magnets set the film's thinning and inner displacements and each slab's far face, which DFT holds as they are. r²SCAN+rVV10 in our DFT code (PAW, 480 eV, dipole correction) relaxed up to 6 Å on each side of the interface, and the same atoms of each slab alone, for up to three pairs of endings. The values are those of the pair with the highest work of separation less the cost of its two cuts, which is the potential's less what the bare slabs gain in DFT. Band edges are those of the unstrained bulk crystals in HSE06, plus any spin–orbit shift, lined up by the atoms' potentials in each slab's middle, and followed to the interface along any field there. The spin–orbit shifts of BiI₃ are HSE06's own, on that build. They're how far the whole zone's edges move, against the mean potential, when the coupling is turned on. The spin–orbit shifts of ZnAs₂ are from r²SCAN in VASP.", "check_against_measurements": {"summary": "The valence offsets were compared with published measurements on 103 pairs, whatever face was measured, and the conduction offsets on 40, many of them derived from measured gaps. They were 0.91 and 0.93 eV off (root mean square). Half of the valence offsets were within 0.38 eV, but 19 missed by over 1 eV, and the worst by 3.9 eV. Sorted afterwards, those with a face that is said to be made neutral by a partly filled plane, or with a warning of a field, did no better than predicting no change, and those with a gap of over 6 eV were about 1.2 eV off. The work and the dipole are unchecked. About a fifth of the library was added after this comparison: most of its magnets, ordered alloys and semimetals, every crystal of over 24 atoms, and those with Pr, Nd or a noble gas.", "properties": {"valence offset": {"bar": "missed, with a mean error in a change of 0.92 eV, against a bar of 0.35 and 1.76 for predicting no change", "least_change_taken_as_resolved": "0.95 eV"}, "conduction offset": {"bar": "missed, with a mean error in a change of 0.70 eV, against a bar of 0.35 and 1.42 for predicting no change", "least_change_taken_as_resolved": "0.95 eV"}}}, "known_limit": "Our DFT code often warns that a k-mesh, which is shifted off Γ, lacks the crystal's symmetry. For 107 bulk crystals with that warning, the HSE06 gaps were within 0.1 eV of VASP's. Its effect on the slabs is untested.", "warnings": ["Nothing tests how far the two crystals would react in time, or whether this interface could be grown. Other faces, endings or oxygen contents can give very different values."], "caution": "Some of these results are doubtful; see the notes after them.", "substrate": {"formula": "BiI3", "space_group": "R-3", "lattice_lengths_A": [7.559, 7.559, 20.903], "face": "(01-12)", "cells_in_the_ending": 1, "outer_planes_before_relaxing": "I₂, Bi at 0.9 Å, I₂ at 1.9 Å, Bi at 2.8 Å", "on_the_relaxed_bare_face": "each element's outermost atom lies at a depth of 0.0 Å for I and 1.1 Å for Bi", "hse06_gap_eV": 1.8, "r2scan_rvv10_gap_without_spin_orbit_coupling_eV": 2.73, "spin_orbit_coupling_included": true, "bare_ionisation_energy_eV": 6.61, "bare_electron_affinity_eV": 4.81}, "film": {"formula": "ZnAs2", "space_group": "P2_1/c", "lattice_lengths_A": [9.262, 7.651, 7.978], "face": "(100)", "cells_in_the_ending": 1, "outer_planes_before_relaxing": "Zn₂As₂, As₄ at 1.3 Å, Zn₂As₂ at 2.8 Å", "on_the_relaxed_bare_face": "each element's outermost atom lies at a depth of 0.0 Å for As and 0.5 Å for Zn", "note": "The lattice lengths are the unstrained crystal's, and the bare levels the strained film's.", "hse06_gap_eV": 0.88, "r2scan_rvv10_gap_without_spin_orbit_coupling_eV": 0.49, "spin_orbit_coupling_included": true, "bare_ionisation_energy_eV": 4.63, "bare_electron_affinity_eV": 3.75}, "fit": "1 cell of ZnAs₂(100) on 1 of BiI₃(01-12), with [010] along [2-1-10], in 62.1 Å² and 104 atoms; the film is strained by +3.1% and −1.2% in the plane and −0.7% along its normal", "values": {"valence_offset_eV": 1.65, "conduction_offset_eV": 0.73, "work_of_separation_J_per_m2": 0.55, "shortest_distance_across_A": 2.75, "interface_dipole_eV": -0.33, "alignment": "staggered (type II), with the lower conduction edge in BiI₃ and the higher valence edge in ZnAs₂"}, "standard_errors": {}, "definitions": {"valence_offset_eV": "The film's valence edge less the substrate's.", "conduction_offset_eV": "The film's conduction edge less the substrate's.", "work_of_separation_J_per_m2": "The energy to part the interface into two relaxed slabs, with the film still strained.", "shortest_distance_across_A": "The shortest distance between an atom of the substrate and one of the film.", "interface_dipole_eV": "How far joining raises the film's levels against the substrate's, from where a common vacuum level puts them."}, "search": ["the learned potential PET-MAD, with D3's dispersion, relaxed 32 placings of 2 pairs of endings, and has a work of separation of 0.56 J/m² for this one", "BiI₃ ends, before relaxing and in one cell of its face, in I₂, Bi at 0.9 Å, I₂ at 1.9 Å, Bi at 2.8 Å", "ZnAs₂ ends, before relaxing and in one cell of its face, in Zn₂As₂, As₄ at 1.3 Å, Zn₂As₂ at 2.8 Å"], "other_endings": ["in the same DFT with BiI₃ ending in I, I at 1.9 Å, Bi at 2.8 Å (the cut goes through a plane of I₂, and leaves it partly filled, with I), which ranks 0.05 J/m² behind: valence offset +1.64 eV, conduction offset +0.73 eV, dipole −0.34 eV and work of separation 0.53 J/m², with a bare ionisation energy of 6.61 eV for BiI₃ and Zn–I nearest across (its joined cell's furthest atom, of I, moved 4.29 Å; less sure, for a rearranged joined cell and a rearranged bare slab)"], "bonding": "shortest distance across 2.75 Å (Zn–I, the film's atom first); contacts within 1.17 times their covalent radii and 0.7 Å of both atoms' shortest: Zn–I 3.2 per nm² at 2.75–2.85 Å, As–Bi 1.6 per nm² at 2.87 Å", "structure": {"cell_A": [[7.559, 0.0, 0.0], [0.0, 8.221, 0.0], [0.0, 0.0, 60.48]], "symbols": "I I Bi I I Bi I I I I Bi I I Bi I I I I Bi I I Bi I I I I Bi I I Bi I I Zn Zn As As As As As As Zn Zn As As As As Zn Zn As As As As As As Zn Zn Zn Zn As As As As As As Zn Zn As As As As Zn Zn As As As As As As Zn Zn Zn Zn As As As As As As Zn Zn As As As As Zn Zn As As As As As As Zn Zn", "substrate_atoms": 32, "positions_from_the_learned_potential_A": [[2.53, 1.09, 6.68], [1.18, 5.06, 6.75], [0.17, 7.52, 7.75], [6.29, 2.27, 8.47], [5.06, 6.26, 8.62], [3.92, 0.82, 9.42], [2.54, 3.41, 10.36], [1.26, 7.4, 10.45], [6.31, 4.61, 12.22], [5.02, 0.39, 12.29], [3.78, 3.08, 13.16], [2.5, 5.75, 14.05], [1.28, 1.54, 14.12], [0.0, 4.22, 15.02], [6.31, 6.9, 15.89], [5.03, 2.68, 15.95], [2.53, 8.08, 17.77], [1.24, 3.86, 17.83], [0.0, 6.55, 18.7], [6.28, 1.0, 19.6], [5.06, 5.01, 19.67], [3.78, 7.69, 20.57], [2.54, 2.16, 21.44], [1.25, 6.16, 21.5], [6.36, 3.41, 23.25], [5.09, 7.39, 23.4], [3.9, 1.88, 24.1], [2.71, 4.5, 25.34], [1.45, 0.35, 25.35], [0.17, 3.04, 26.16], [6.79, 5.84, 26.96], [5.12, 1.49, 27.03], [5.08, 0.25, 53.25], [6.8, 4.36, 53.25], [4.44, 4.34, 53.8], [7.44, 0.23, 53.79], [4.08, 6.36, 52.4], [0.24, 2.26, 52.4], [4.11, 2.35, 52.36], [0.21, 6.46, 52.36], [2.15, 2.3, 50.91], [2.17, 6.41, 50.91], [5.9, 6.42, 50.78], [5.98, 2.31, 50.78], [2.19, 0.24, 49.63], [2.13, 4.36, 49.63], [5.96, 4.37, 49.49], [5.92, 0.26, 49.49], [3.98, 4.4, 48.05], [0.35, 0.29, 48.06], [4.0, 0.21, 48.02], [0.33, 4.32, 48.02], [3.51, 2.32, 46.78], [0.81, 6.43, 46.78], [3.28, 6.4, 46.71], [1.05, 2.29, 46.71], [4.83, 2.32, 44.74], [7.06, 6.43, 44.74], [4.59, 6.41, 44.67], [7.29, 2.3, 44.66], [4.1, 0.29, 43.43], [0.22, 4.4, 43.43], [4.13, 4.33, 43.39], [0.2, 0.22, 43.39], [2.16, 4.36, 41.93], [2.17, 0.24, 41.94], [5.91, 0.26, 41.83], [5.97, 4.38, 41.83], [2.19, 2.3, 40.64], [2.14, 6.41, 40.64], [5.95, 6.43, 40.53], [5.94, 2.32, 40.53], [3.98, 6.46, 39.07], [0.35, 2.35, 39.07], [4.0, 2.27, 39.04], [0.33, 6.38, 39.04], [3.51, 4.38, 37.8], [0.81, 0.27, 37.8], [3.28, 0.24, 37.73], [1.05, 4.35, 37.73], [4.83, 4.38, 35.76], [7.06, 0.27, 35.76], [4.59, 0.24, 35.68], [7.29, 4.36, 35.68], [4.1, 2.35, 34.45], [0.22, 6.46, 34.45], [4.13, 6.39, 34.41], [0.2, 2.27, 34.41], [2.14, 6.4, 32.99], [2.18, 2.28, 32.98], [5.9, 2.33, 32.83], [5.99, 6.44, 32.83], [2.28, 4.35, 31.74], [2.0, 0.23, 31.71], [5.92, 0.28, 31.53], [5.96, 4.39, 31.54], [3.89, 0.14, 30.22], [0.43, 4.38, 30.2], [4.04, 4.46, 30.06], [0.27, 0.27, 29.99], [3.54, 6.47, 28.68], [1.0, 2.39, 28.86], [3.45, 2.28, 29.08], [1.1, 6.39, 28.85]], "relaxed_positions_A": [[2.53, 1.09, 6.68], [1.18, 5.06, 6.75], [0.17, 7.52, 7.75], [6.29, 2.27, 8.47], [5.06, 6.26, 8.62], [3.92, 0.82, 9.42], [2.54, 3.41, 10.36], [1.26, 7.4, 10.45], [6.31, 4.61, 12.22], [5.02, 0.39, 12.29], [3.78, 3.08, 13.16], [2.5, 5.75, 14.05], [1.28, 1.54, 14.12], [0.0, 4.22, 15.02], [6.31, 6.9, 15.89], [5.03, 2.68, 15.95], [2.53, 8.08, 17.77], [1.24, 3.86, 17.83], [0.0, 6.55, 18.7], [6.28, 1.0, 19.6], [5.06, 5.01, 19.67], [3.78, 7.69, 20.57], [2.54, 2.16, 21.44], [1.25, 6.16, 21.5], [6.39, 3.36, 23.24], [5.08, 7.35, 23.35], [3.92, 1.87, 24.13], [2.75, 4.48, 25.36], [1.49, 0.33, 25.35], [0.18, 3.02, 26.21], [6.81, 5.81, 26.91], [5.14, 1.44, 26.98], [5.07, 0.25, 53.29], [6.79, 4.36, 53.29], [4.43, 4.34, 53.84], [7.43, 0.23, 53.84], [4.07, 6.36, 52.44], [0.23, 2.25, 52.44], [4.1, 2.35, 52.4], [0.2, 6.46, 52.4], [2.14, 2.3, 50.95], [2.16, 6.41, 50.95], [5.89, 6.42, 50.82], [5.97, 2.31, 50.82], [2.18, 0.24, 49.67], [2.12, 4.35, 49.67], [5.95, 4.37, 49.53], [5.91, 0.26, 49.53], [3.97, 4.4, 48.1], [0.33, 0.29, 48.1], [3.99, 0.21, 48.06], [0.32, 4.32, 48.06], [3.5, 2.32, 46.83], [0.8, 6.43, 46.83], [3.27, 6.4, 46.75], [1.04, 2.29, 46.75], [4.82, 2.32, 44.78], [7.05, 6.43, 44.78], [4.58, 6.41, 44.71], [7.28, 2.3, 44.7], [4.09, 0.29, 43.47], [0.21, 4.4, 43.47], [4.12, 4.33, 43.43], [0.18, 0.21, 43.43], [2.15, 4.35, 41.98], [2.16, 0.24, 41.98], [5.9, 0.26, 41.87], [5.96, 4.38, 41.87], [2.18, 2.3, 40.68], [2.12, 6.41, 40.68], [5.94, 6.43, 40.57], [5.93, 2.32, 40.57], [3.97, 6.46, 39.11], [0.33, 2.35, 39.11], [3.99, 2.27, 39.08], [0.32, 6.38, 39.08], [3.5, 4.38, 37.84], [0.8, 0.27, 37.84], [3.27, 0.24, 37.77], [1.04, 4.35, 37.77], [4.82, 4.38, 35.8], [7.05, 0.27, 35.8], [4.58, 0.24, 35.72], [7.28, 4.35, 35.72], [4.09, 2.35, 34.49], [0.21, 6.46, 34.49], [4.12, 6.39, 34.45], [0.18, 2.27, 34.45], [2.14, 6.4, 33.0], [2.16, 2.28, 32.99], [5.89, 2.32, 32.88], [5.98, 6.43, 32.89], [2.27, 4.35, 31.73], [2.01, 0.23, 31.69], [5.91, 0.26, 31.59], [5.95, 4.38, 31.6], [3.91, 0.13, 30.21], [0.4, 4.38, 30.22], [4.05, 4.48, 30.07], [0.25, 0.27, 30.01], [3.55, 6.47, 28.66], [0.97, 2.39, 28.89], [3.44, 2.29, 29.11], [1.1, 6.38, 28.87]], "largest_force_eV_per_A": 0.028}, "notes_on_the_results": {"warnings": ["The comparison with measurements had no search of the whole zone, and took every spin–orbit shift from r²SCAN, so it doesn't test how the edges of BiI₃ are found here."]}, "run_times": ["structure search with the learned potential PET-MAD and D3 (104 atoms): 191 s on 16 vCPUs (AMD EPYC).", "r²SCAN+rVV10 potentials and edges of a bulk crystal in our DFT code, 2 runs (8 to 24 atoms): 7 to 14 s each on 16 vCPUs (AMD EPYC).", "HSE06 band edges of a bulk crystal in our DFT code (8 atoms): 22 s on 16 vCPUs (AMD EPYC).", "HSE06 band edges of a bulk crystal in our DFT code (24 atoms): 10 s on 60 vCPUs (AMD EPYC).", "r²SCAN+rVV10 relaxation of a slab in our DFT code, 5 runs (32 to 104 atoms): 53 to 374 s each on 16 vCPUs (Intel Xeon).", "r²SCAN+rVV10 single point of a slab in our DFT code, 5 runs (32 to 104 atoms): 50 to 317 s each on 16 vCPUs (AMD EPYC, Intel Xeon).", "HSE06 band edges of BiI₃, at listed points and over the zone, in our DFT code (8 atoms): 42 s on 16 vCPUs (AMD EPYC).", "HSE06 band edges of BiI₃ over the zone, without and with spin–orbit coupling, each started from r²SCAN, in our DFT code (8 atoms): 558 s on 16 vCPUs (Intel Xeon).", "HSE06 band edges of ZnAs₂, at listed points and over the zone, in our DFT code (24 atoms): 34 s on 16 vCPUs (AMD EPYC)."]}